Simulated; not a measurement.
{"material": "P-6m2 TaN(10-10) on Fm-3m NiO(100)", "family": "metals on semiconductors and insulators", "design": {"substrate": "NiO", "film": "TaN P-6m2", "fit": 1}, "method": "One abrupt interface between two stoichiometric slabs in vacuum, at 0 K, with the film strained to the substrate. Indices are on the axes of each space group's standard setting. Each crystal was relaxed beforehand in r²SCAN+rVV10 in VASP. The learned potential PET-MAD ranked its faces and endings, and with D3 chose the arrangement, and but for magnetic metals and some other magnets set the film's thinning and inner displacements and each slab's far face, which DFT holds as they are. r²SCAN+rVV10 in our DFT code (PAW, 480 eV, dipole correction) relaxed up to 6 Å on each side of the interface, and the same atoms of each slab alone, for up to three pairs of endings. The values are those of the pair with the highest work of separation less the cost of its two cuts, which is the potential's less what the bare slabs gain in DFT. Band edges are those of the unstrained bulk crystals in HSE06, plus any spin–orbit shift from r²SCAN in VASP, lined up by the atoms' potentials in each slab's middle, and followed to the interface along any field there.", "check_against_measurements": {"summary": "The barriers were compared with published measurements on 249 pairs, whatever face was measured and with a pair's two barriers related by its measured gap, and were 0.45 eV off for electrons and 0.53 for holes (root mean square), with the largest misses on wide gaps. Their differences between two substrates under one metal beat predicting none, though for electrons only narrowly without the gaps of over 5 eV, but those between two metals on one substrate didn't: they were 0.44 eV off against 0.38, though 70% of those measured at 0.2 eV or more had the right sign. The works were compared with those of 62 pairs, mostly from liquid drops on ceramics or glass and then raised by 28% (the median by which the solid metals' calculated surface energies exceed their liquids' measured surface tensions), and were 0.76 J/m² too high on average, most of all on nitrides, SiC and diamond, and their differences were worse than predicting none (1.04 against 0.54 J/m²). The dipole is unchecked. Where two metals' barriers were calculated to differ by 0.65 eV or more, the measured difference was typically a third of that, so a ranking of metals is the calculation's, and may not hold in real contacts. The 25 electron barriers that were calculated at 0.6 eV or less, with 1.5 eV or more for holes, were 0.5 eV too low on average. About a fifth of the library was added after this comparison: most of its magnets, ordered alloys and semimetals, every crystal of over 24 atoms, and those with Pr, Nd or a noble gas. Eleven electron barriers with those metals, seven of them Cr's, were then 0.77 eV off, or 0.43 without Cr on BN, which was 2.2 eV too low. Three more were stopped unfinished.", "properties": {"electron barrier": {"bar": "missed, with an error in a change of substrate of 0.63 eV, against a bar of 0.40 and 1.31 for predicting no change", "least_change_taken_as_resolved": "0.65 eV"}, "hole barrier": {"bar": "missed, with an error in a change of substrate of 0.80 eV, against a bar of 0.40 and 1.71 for predicting no change", "least_change_taken_as_resolved": "0.8 eV"}}, "failed": {"a barrier's change between two metals on one substrate": "an error of 0.44 eV, against a bar of 0.40 and 0.38 for predicting no change", "work of separation": "an error in a change of 1.04 J/m², against a bar of 0.45 and 0.54 for predicting no change"}}, "known_limit": "Against measurements of liquid metals on crystals with a gap, this method's works of separation did worse than predicting no change. They are those of ideal, clean faces, and can be many times the measured ones, above all on diamond, SiC and nitrides. Our DFT code often warns that a k-mesh, which is shifted off Γ, lacks the crystal's symmetry. For 107 bulk crystals with that warning, the HSE06 gaps were within 0.1 eV of VASP's. Its effect on the slabs is untested.", "warnings": ["HSE06 can miss a magnet's gap by over 1 eV. It makes those of iron(III)'s and chromium(III)'s oxides too wide, and those of manganese(II)'s compounds too narrow.", "Nothing tests how far the two crystals would react in time, or whether this interface could be grown. Other faces, endings or oxygen contents can give very different values."], "substrate": {"formula": "NiO", "space_group": "Fm-3m", "lattice_lengths_A": [4.149, 4.149, 4.149], "face": "(100)", "cells_in_the_ending": 1, "outer_planes_before_relaxing": "Ni₂O₂, Ni₂O₂ at 2.1 Å", "on_the_relaxed_bare_face": "each element's outermost atom lies at a depth of 0.0 Å for O and 0.0 Å for Ni", "space_group_note": "The group is that without the spins. The cell was relaxed in a magnetic order of lower symmetry.", "hse06_gap_eV": 4.63, "r2scan_rvv10_gap_without_spin_orbit_coupling_eV": 2.4, "spin_orbit_coupling_included": false, "bare_ionisation_energy_eV": 6.06, "bare_electron_affinity_eV": 1.44}, "film": {"formula": "TaN", "space_group": "P-6m2", "lattice_lengths_A": [2.931, 2.931, 2.881], "face": "(10-10)", "cells_in_the_ending": 1, "outer_planes_before_relaxing": "N, Ta at 0.8 Å, N at 2.5 Å", "on_the_relaxed_bare_face": "each element's outermost atom lies at a depth of 0.0 Å for N and 0.6 Å for Ta", "note": "The lattice lengths are the unstrained crystal's, and the bare levels the strained film's.", "bare_work_function_eV": 5.42}, "fit": "2 cells of TaN(10-10) on 1 of NiO(100), with [1-210] along [011], in 17.2 Å² and 56 atoms; the film is strained by +1.8% and +0.2% in the plane and −0.2% along its normal", "values": {"electron_barrier_eV": 2.67, "hole_barrier_eV": 1.96, "work_of_separation_J_per_m2": 2.89, "shortest_distance_across_A": 1.96, "interface_dipole_eV": 1.31}, "standard_errors": {}, "definitions": {"electron_barrier_eV": "The substrate's conduction edge less the Fermi level.", "hole_barrier_eV": "The Fermi level less the substrate's valence edge.", "work_of_separation_J_per_m2": "The energy to part the interface into two relaxed slabs, with the film still strained.", "shortest_distance_across_A": "The shortest distance between an atom of the substrate and one of the film.", "interface_dipole_eV": "How far joining raises the film's levels against the substrate's, from where a common vacuum level puts them."}, "search": ["the learned potential PET-MAD, with D3's dispersion, relaxed 32 placings, and has a work of separation of 2.27 J/m² for this one", "NiO ends, before relaxing and in one cell of its face, in Ni₂O₂, Ni₂O₂ at 2.1 Å", "TaN ends, before relaxing and in one cell of its face, in N, Ta at 0.8 Å, N at 2.5 Å", "the potential has no spin, and was given Mg in place of Ni"], "other_endings": [], "bonding": "shortest distance across 1.96 Å (N–Ni, the film's atom first); contacts within 1.17 times their covalent radii and 0.7 Å of both atoms' shortest: N–Ni 11.6 per nm² at 1.96 Å, Ta–O 11.6 per nm² at 2.43 Å", "magnetism": ["bulk NiO is antiferromagnetic, with 1.6 µB on Ni, which came lowest from 3 collinear starts in VASP's r²SCAN before it was relaxed, by 170 meV for each magnetic atom; longer and non-collinear orders weren't tried, and the real crystal's may differ", "in our DFT code's spheres, which differ from VASP's, its magnetic atoms nearest the interface have 1.5 µB on Ni, against 1.6 µB on Ni at the bare face; inside the slab they have 1.6 µB on Ni", "NiO's cells are counted as magnetic ones, and its slab's moments needn't cancel", "with spins started as in the bulk, the joined cell has 1.5 µB, and its parts 0.0"], "moments_of_the_structures_atoms_bohr_magnetons": [1.56, 0.06, -1.56, -0.06, 1.58, -0.03, -1.58, 0.03, 1.56, -0.0, -1.57, 0.0, 1.57, -0.0, -1.57, 0.0, 1.57, -0.0, -1.57, 0.0, 1.57, -0.0, -1.57, 0.0, 1.57, 0.0, -1.57, -0.0, 1.58, -0.02, -1.58, 0.02, 1.46, -0.04, -1.47, 0.04, 0.24, 0.02, 0.01, 0.01, 0.01, -0.0, 0.0, -0.0, -0.0, -0.02, 0.24, 0.02, 0.01, 0.01, 0.01, 0.0, 0.0, 0.0, 0.01, 0.02], "structure": {"cell_A": [[2.936, 0.0, 0.0], [0.0, 5.862, 0.0], [0.0, 0.0, 43.2]], "symbols": "Ni O Ni O Ni O Ni O Ni O Ni O Ni O Ni O Ni O Ni O Ni O Ni O Ni O Ni O Ni O Ni O Ni O Ni O Ta N Ta N Ta N Ta N Ta N Ta N Ta N Ta N Ta N Ta N", "substrate_atoms": 36, "positions_from_the_learned_potential_A": [[2.93, 5.84, 6.82], [1.47, 1.44, 6.81], [2.93, 2.91, 6.83], [1.47, 4.37, 6.81], [1.47, 1.44, 8.92], [2.93, 2.91, 8.94], [1.47, 4.37, 8.92], [2.93, 5.84, 8.94], [2.94, 2.91, 11.02], [1.47, 4.37, 11.04], [2.94, 5.84, 11.02], [1.47, 1.44, 11.04], [1.47, 4.37, 13.13], [0.0, 5.84, 13.13], [1.47, 1.44, 13.13], [0.0, 2.91, 13.13], [0.0, 5.84, 15.21], [1.47, 1.45, 15.21], [0.0, 2.91, 15.21], [1.47, 4.38, 15.21], [1.47, 1.45, 17.28], [0.0, 2.92, 17.28], [1.47, 4.38, 17.28], [0.0, 5.85, 17.28], [0.0, 2.92, 19.4], [1.47, 4.38, 19.37], [0.0, 5.85, 19.4], [1.47, 1.45, 19.37], [1.47, 4.38, 21.51], [0.0, 5.85, 21.47], [1.47, 1.45, 21.51], [0.0, 2.92, 21.47], [0.0, 5.85, 23.6], [1.47, 1.45, 23.58], [0.0, 2.91, 23.6], [1.47, 4.38, 23.59], [1.47, 1.45, 36.39], [0.0, 2.92, 35.58], [0.0, 1.45, 33.9], [1.47, 2.91, 33.05], [1.47, 1.45, 31.37], [0.01, 2.92, 30.53], [0.01, 1.45, 28.83], [1.47, 2.91, 28.0], [1.47, 1.45, 26.25], [0.0, 2.91, 25.66], [1.47, 4.38, 36.39], [0.0, 5.85, 35.58], [0.0, 4.38, 33.9], [1.47, 5.84, 33.05], [1.47, 4.38, 31.37], [0.01, 5.85, 30.53], [0.01, 4.38, 28.83], [1.47, 5.85, 28.0], [1.47, 4.38, 26.25], [0.0, 5.85, 25.66]], "relaxed_positions_A": [[2.93, 5.84, 6.82], [1.47, 1.44, 6.81], [2.93, 2.91, 6.83], [1.47, 4.37, 6.81], [1.47, 1.44, 8.92], [2.93, 2.91, 8.94], [1.47, 4.37, 8.92], [2.93, 5.84, 8.94], [2.94, 2.91, 11.02], [1.47, 4.37, 11.04], [2.94, 5.84, 11.02], [1.47, 1.44, 11.04], [1.47, 4.37, 13.13], [0.0, 5.84, 13.13], [1.47, 1.44, 13.13], [0.0, 2.91, 13.13], [0.0, 5.84, 15.21], [1.47, 1.45, 15.21], [0.0, 2.91, 15.21], [1.47, 4.38, 15.21], [1.47, 1.45, 17.28], [0.0, 2.92, 17.28], [1.47, 4.38, 17.28], [0.0, 5.85, 17.28], [0.0, 2.92, 19.36], [1.47, 4.39, 19.36], [0.0, 5.85, 19.36], [1.47, 1.46, 19.36], [1.47, 4.39, 21.44], [0.0, 5.86, 21.42], [1.47, 1.46, 21.44], [0.0, 2.93, 21.42], [0.0, 5.86, 23.48], [1.47, 1.47, 23.56], [0.0, 2.93, 23.48], [1.47, 4.4, 23.56], [1.47, 1.47, 36.13], [-0.0, 2.93, 35.32], [-0.0, 1.47, 33.64], [1.47, 2.93, 32.79], [1.47, 1.47, 31.11], [0.0, 2.93, 30.27], [0.0, 1.47, 28.58], [1.47, 2.93, 27.74], [1.47, 1.47, 25.98], [0.0, 2.93, 25.44], [1.47, 4.4, 36.13], [-0.0, 5.86, 35.32], [-0.0, 4.4, 33.64], [1.47, 5.86, 32.79], [1.47, 4.4, 31.11], [0.0, 5.86, 30.27], [0.0, 4.4, 28.58], [1.47, 5.86, 27.74], [1.47, 4.4, 25.98], [0.0, 5.86, 25.44]], "largest_force_eV_per_A": 0.045}, "run_times": ["structure search with the learned potential PET-MAD and D3 (56 atoms): 77 s on 16 vCPUs (Intel Xeon).", "r²SCAN+rVV10 potentials and edges of a bulk crystal in our DFT code (4 atoms): 7 s on 16 vCPUs (AMD EPYC).", "HSE06 band edges of a bulk crystal in our DFT code (4 atoms): 9 s on 16 vCPUs (AMD EPYC).", "r²SCAN+rVV10 relaxation of a slab in our DFT code, 2 runs (56 atoms): 2,459 to 4,295 s each on 16 vCPUs (Intel Xeon).", "r²SCAN+rVV10 single point of a slab in our DFT code, 3 runs (20 to 56 atoms): 20 to 854 s each on 16 vCPUs (Intel Xeon).", "r²SCAN+rVV10 relaxation of a slab in our DFT code, 2 runs (20 to 36 atoms): 34 to 144 s each on 16 vCPUs (Intel Xeon)."]}